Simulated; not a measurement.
{"subject": "Diffusion of B along the Σ19 (116)[1-10] symmetric tilt boundary of Mo (bcc)", "series": ["Solutes and the host's own atoms diffusing along the Σ19 (116)[1-10] symmetric tilt boundary of Mo (bcc), in which the moving element changes", "Diffusion of B along grain boundaries of Mo (bcc), in which the boundary changes", "Diffusion of B along the Σ19 (116)[1-10] symmetric tilt boundary of metals, in which the host changes"], "method": "Plane-wave PAW r²SCAN, at a cutoff of 450 eV, with no spin–orbit coupling, zero-point energy, tunnelling or entropy. The periodic cell has 108 sites and one defect, 8.2 Å from its images. Its size is fixed, as are the atoms at its second boundary, 14.1 Å away. The perfect crystal's cell has 128 sites, and meshes that are about as dense. A learned potential proposed the defect's forms and the hops between them, some of several atoms at once, within about 4.5 Å of the boundary. An optimiser of ours then relaxed on r²SCAN's forces the forms that might be lowest, and the forms and saddles of the lowest routes, aiming at 0.03 eV/Å, on 6 k-points and with a Gaussian smearing of 0.25 eV. Those runs had no spin. Hops in which atoms pass from site to site in a ring round the cell were left out. Each relaxed hop was traced from end to end, in steps that move no atom by more than about 1 Å, so a short one may have no points but its ends and its top. No frequencies were calculated. Each energy is a single point on 32 k-points, with a search for lower electronic states, extrapolated from a smearing of 0.15 eV. There the program solves a few k-points and interpolates to the rest, and the search's trials take a coarser mesh. The other methods are such single points on r²SCAN's deciding structures, on 32 k-points, scaled to their own volume of Mo: PBEsol (300 eV, lengths × 0.9932) and RPBE (300 eV, lengths × 1.008). Lengths, charges and moments are r²SCAN's. A route is a chain of hops that carries B on without end, at least partly along the named direction, and its migration barrier is its highest point over that defect's lowest form. Each activation energy counts from the lowest state in its own cell, so where the boundary binds the mover it can have a higher one than the crystal and still carry more. An activation energy adds the cost of forming that defect from the lowest state of B in the same cell, with the host's atoms taken from or given to the perfect crystal. B was made to travel only as an interstitial.", "known_errors": "In random cases without a gap, a second search, twice as hard and on another potential, changed the easiest direction's value by 0.03 eV on average (2% of the mean value), and by over 0.1 eV in 4 of 32, and the other direction's by 0.02 eV on average (1% of the mean value), and by over 0.1 eV in 3 of 32. In tests, mostly of metals' grain boundaries, a new search in a cell of about twice the area changed the easiest direction's value by 0.15 eV on average (8% of the mean value), and by over 0.1 eV in 7 of 12, and the other direction's by 0.13 eV on average (6% of the mean value), and by over 0.1 eV in 3 of 11. One ordered boundary or interface at 0 K isn't a real one, which is more disordered and has many routes.", "lab_check": "This sort missed its lab check, of activation energies in metals. Differences between guests in one metal were off by 0.41 eV, or 148% of their measured size. Differences between metals' self-diffusion were off by 0.50 eV, or 54% of their measured size. Most guests' measurements are of the triple product, which includes segregation, and were compared with the route's top over the guest in the perfect crystal. The median of three of our higher-energy boundaries stood for a polycrystal. Each was taken in its easiest direction, though a real polycrystal needs the harder ones too.", "clean_boundary": {"method": "r²SCAN", "crystal": "bcc", "sigma": 19, "disorientation_deg": 26.53, "energy_J_m2": 2.155, "excess_volume_A": 0.3, "work_of_separation_J_m2": 4.65, "roomiest_hole_radius_A": 2.23, "roomiest_hole_radius_in_the_bulk_A": 1.76, "repeat_in_coincidence_cells": 1, "found_by": "A search of 2,052 trials on interatomic potentials, ranked by the learned PET-MAD, varied the grains' slide, the boundary's number of atoms and its repeat, at the crystal's composition. r²SCAN relaxed the lowest candidates, and this is the lowest of those that ended soundly, or the simplest that ties with it. Another form lies within 3% of its energy."}, "doubts": ["Some of these results are doubtful; see the notes after them."], "in_the_perfect_crystal": [{"defect": "B on a site", "searched": {"PET-MAD": {"starts": 5, "forms": 1}, "r²SCAN": {"forms": 1}}, "forms": [{"form": "A", "B": {"neighbours_A": {"Mo": [2.45, 2.46, 2.46, 2.47, 2.63]}, "next_atom_beyond_those_A": 3.0, "Voronoi_volume_A3": 14.9, "from_the_nearest_Mo_site_A": 0.48, "Bader_charge_e": -0.77}, "over_the_lowest_form_eV": {"r²SCAN": 0.0}}], "lowest_form_over_the_lowest_state_of_B_here_eV": {"r²SCAN": 0.35, "PBEsol": 0.19, "RPBE": 0.39}}, {"defect": "B as an interstitial", "searched": {"PET-MAD": {"starts": 18, "forms": 2, "paths": 10}, "r²SCAN": {"forms": 1, "paths": 1}}, "forms": [{"form": "A", "B": {"neighbours_A": {"Mo": [1.98, 1.98, 2.2, 2.2, 2.21, 2.21]}, "next_atom_beyond_those_A": 3.53, "Voronoi_volume_A3": 9.6, "Bader_charge_e": -1.09}, "over_the_lowest_form_eV": {"r²SCAN": 0.0}}], "lowest_form_over_the_lowest_state_of_B_here_eV": {"r²SCAN": 0.0, "PBEsol": 0.0, "RPBE": 0.0}, "main_hops": [{"hop": 1, "between_forms": ["A", "A"], "atoms_that_move_A": [["B", 1.58]], "B_at_the_top": {"neighbours_A": {"Mo": [2.04, 2.04, 2.04, 2.04]}, "next_atom_beyond_those_A": 2.77, "Voronoi_volume_A3": 10.5, "Bader_charge_e": -0.88}, "top_over_its_two_ends_eV": {"r²SCAN": [1.28, 1.28]}, "top_over_the_lowest_form_eV": {"r²SCAN": 1.28}}], "lowest_route_in_any_direction": {"hops_in_a_repeat": 2, "repeat_A": 3.15, "highest_hop": 1, "migration_barrier_eV": {"r²SCAN": 1.28, "PBEsol": 1.24, "RPBE": 1.2}}}], "at_the_boundary": [{"defect": "B on a site", "searched": {"PET-MAD": {"starts": 33, "forms": 16}, "r²SCAN": {"forms": 2}}, "forms": [{"form": "A", "B": {"height_A": 0.56, "neighbours_A": {"Mo": [2.34, 2.43, 2.49, 2.52, 2.52, 2.52, 2.53, 2.65, 2.71]}, "next_atom_beyond_those_A": 3.16, "Voronoi_volume_A3": 12.5, "from_the_nearest_Mo_site_A": 0.1, "Bader_charge_e": -1.01}, "over_the_lowest_form_eV": {"r²SCAN": 0.0}}], "lowest_form_over_the_lowest_state_of_B_here_eV": {"r²SCAN": 0.6, "PBEsol": 0.5, "RPBE": 0.59}}, {"defect": "B as an interstitial", "searched": {"PET-MAD": {"starts": 124, "forms": 49, "paths": 616}, "r²SCAN": {"forms": 12, "paths": 8, "further_tops_looked_at": 25}}, "forms": [{"form": "A", "B": {"height_A": 0.52, "neighbours_A": {"Mo": [2.27, 2.28, 2.28, 2.28, 2.34, 2.35, 2.36]}, "next_atom_beyond_those_A": 3.27, "Voronoi_volume_A3": 11.3, "Bader_charge_e": -1.09}, "host_atoms_well_off_their_sites": 2, "over_the_lowest_form_eV": {"r²SCAN": 0.0}}, {"form": "B", "B": {"height_A": 0.54, "neighbours_A": {"Mo": [2.28, 2.28, 2.28, 2.28, 2.35, 2.35, 2.37]}, "next_atom_beyond_those_A": 3.26, "Voronoi_volume_A3": 11.4, "Bader_charge_e": -1.09}, "over_the_lowest_form_eV": {"r²SCAN": 0.0}}, {"form": "C", "B": {"height_A": 1.02, "neighbours_A": {"Mo": [2.26, 2.29, 2.29, 2.3, 2.32, 2.37, 2.42]}, "next_atom_beyond_those_A": 3.22, "Voronoi_volume_A3": 11.5, "Bader_charge_e": -1.08}, "over_the_lowest_form_eV": {"r²SCAN": 0.23}}, {"form": "D", "B": {"height_A": 0.65, "neighbours_A": {"Mo": [2.25, 2.27, 2.29, 2.29, 2.44, 2.45, 2.46, 2.58]}, "next_atom_beyond_those_A": 3.26, "Voronoi_volume_A3": 11.5, "Bader_charge_e": -1.02}, "host_atoms_well_off_their_sites": 1, "over_the_lowest_form_eV": {"r²SCAN": 1.77}}, {"form": "E", "B": {"height_A": 1.17, "neighbours_A": {"Mo": [2.37, 2.41, 2.41, 2.49, 2.51, 2.51, 2.59, 2.66]}, "next_atom_beyond_those_A": 3.04, "Voronoi_volume_A3": 13.0, "Bader_charge_e": -0.98}, "host_atoms_well_off_their_sites": 2, "over_the_lowest_form_eV": {"r²SCAN": 1.89}}, {"form": "F", "B": {"height_A": 1.03, "neighbours_A": {"Mo": [2.02, 2.06, 2.17, 2.21, 2.21, 2.24]}, "next_atom_beyond_those_A": 3.48, "Voronoi_volume_A3": 10.1, "Bader_charge_e": -1.13}, "over_the_lowest_form_eV": {"r²SCAN": 2.37}}], "lowest_form_over_the_lowest_state_of_B_here_eV": {"r²SCAN": 0.0, "PBEsol": 0.0, "RPBE": 0.0}, "main_hops": [{"hop": 1, "between_forms": ["B", "C"], "atoms_that_move_A": [["B", 2.72]], "B_at_the_top": {"height_A": 0.28, "neighbours_A": {"Mo": [2.13, 2.15, 2.32, 2.35]}, "next_atom_beyond_those_A": 2.69, "Voronoi_volume_A3": 13.7, "Bader_charge_e": -0.79}, "top_over_its_two_ends_eV": {"r²SCAN": [1.37, 1.14]}, "top_over_the_lowest_form_eV": {"r²SCAN": 1.37}}, {"hop": 2, "between_forms": ["E", "D"], "atoms_that_move_A": [["B", 1.04], ["Mo", 1.01], ["Mo", 0.88]], "B_at_the_top": {"height_A": 0.69, "neighbours_A": {"Mo": [2.28, 2.32, 2.34, 2.36, 2.4, 2.46, 2.54, 2.58]}, "next_atom_beyond_those_A": 3.25, "Voronoi_volume_A3": 12.0, "Bader_charge_e": -1.01}, "top_over_its_two_ends_eV": {"r²SCAN": [0.2, 0.32]}, "top_over_the_lowest_form_eV": {"r²SCAN": 2.1}}, {"hop": 3, "between_forms": ["F", "B"], "atoms_that_move_A": [["B", 2.91]], "B_at_the_top": {"height_A": 0.44, "neighbours_A": {"Mo": [2.03, 2.04]}, "next_atom_beyond_those_A": 2.37, "Voronoi_volume_A3": 12.5, "Bader_charge_e": -0.91}, "top_over_its_two_ends_eV": {"r²SCAN": [0.35, 2.72]}, "top_over_the_lowest_form_eV": {"r²SCAN": 2.72}}, {"hop": 4, "between_forms": ["D", "F"], "atoms_that_move_A": [["Mo", 1.97], ["B", 1.89]], "B_at_the_top": {"height_A": 0.5, "neighbours_A": {"Mo": [2.07, 2.13, 2.25, 2.42, 2.43, 2.59, 2.59]}, "next_atom_beyond_those_A": 2.71, "Voronoi_volume_A3": 11.2, "Bader_charge_e": -0.92}, "top_over_its_two_ends_eV": {"r²SCAN": [1.2, 0.6]}, "top_over_the_lowest_form_eV": {"r²SCAN": 2.97}}, {"hop": 5, "between_forms": ["E", "C"], "atoms_that_move_A": [["B", 2.91], ["Mo", 2.79], ["Mo", 1.34]], "B_at_the_top": {"height_A": 0.56, "neighbours_A": {"Mo": [2.14, 2.21, 2.24, 2.25, 2.37]}, "next_atom_beyond_those_A": 3.09, "Voronoi_volume_A3": 14.0, "Bader_charge_e": -0.8}, "top_over_its_two_ends_eV": {"r²SCAN": [1.41, 3.07]}, "top_over_the_lowest_form_eV": {"r²SCAN": 3.3}}], "lowest_route_along_[1-10]": {"hops_in_a_repeat": 2, "repeat_A": {"[1-10]": 4.46, "[33-1]": 0.0}, "highest_hop": 1, "migration_barrier_eV": {"r²SCAN": 1.37, "PBEsol": 1.39, "RPBE": 1.29}}, "lowest_route_along_[33-1]": {"hops_in_a_repeat": 5, "repeat_A": {"[1-10]": 4.46, "[33-1]": 6.87}, "highest_hop": 5, "migration_barrier_eV": {"r²SCAN": 3.3, "PBEsol": 3.21, "RPBE": 3.01}}}], "result": {"in the perfect crystal": {"carried_in_r²SCAN_by": "B as an interstitial", "activation_energy_eV": {"r²SCAN": 1.28, "PBEsol": 1.24, "RPBE": 1.2}}, "along [1-10]": {"carried_in_r²SCAN_by": "B as an interstitial", "activation_energy_eV": {"r²SCAN": 1.37, "PBEsol": 1.39, "RPBE": 1.29}}, "along [33-1]": {"carried_in_r²SCAN_by": "B as an interstitial", "activation_energy_eV": {"r²SCAN": 3.3, "PBEsol": 3.21, "RPBE": 3.01}}, "segregation_energy_eV_negative_if_bound": {"r²SCAN": -3.41, "PBEsol": -3.4, "RPBE": -3.1}, "easiest_top_over_the_lowest_state_in_the_perfect_crystal_eV": {"r²SCAN": -2.04, "PBEsol": -2.01, "RPBE": -1.81}, "easiest_direction_less_the_perfect_crystal_eV": {"r²SCAN": 0.09, "PBEsol": 0.15, "RPBE": 0.09}, "agreement": "The methods agree on the sign. In r²SCAN, PBEsol and RPBE the activation energy is higher along the boundary. They span 0.06 eV, or 40% of the largest.", "with_the_segregation_energy_counted": {"about": "That difference plus the segregation energy is the change in the activation energy of the flux of B, while it's dilute and in equilibrium with the perfect crystal. A strongly bound one soon fills its sites, and then gains less.", "easiest_direction_less_the_perfect_crystal_eV": {"r²SCAN": -3.32, "PBEsol": -3.25, "RPBE": -3.01}, "agreement": "The methods agree on the sign. In r²SCAN, PBEsol and RPBE that flux has a lower activation energy along the boundary. They span 0.31 eV, or 9% of the largest."}, "log10_rates": {"about": "The common logarithm of (kT/h) exp(−E/kT), per second, with that activation energy as E. The prefactor is assumed, and entropies and correlation are left out, so it may be off by a few powers of ten.", "at_100_C": {"easiest direction": {"r²SCAN": -5.6, "PBEsol": -5.9, "RPBE": -4.5, "spread": 1.4}, "perfect crystal": {"r²SCAN": -4.4, "PBEsol": -3.9, "RPBE": -3.3, "spread": 1.1}}, "at_400_C": {"easiest direction": {"r²SCAN": 2.9, "PBEsol": 2.7, "RPBE": 3.5, "spread": 0.8}, "perfect crystal": {"r²SCAN": 3.6, "PBEsol": 3.9, "RPBE": 4.2, "spread": 0.6}}}}, "structures": {"of": "B as an interstitial, at the boundary, relaxed in r²SCAN", "cell_A": [[4.4559, 6.867, 0.0], [-4.4559, 6.867, 0.0], [0.0, 0.0, 28.1964]], "boundary_at_z_A": 14.1, "symbols": "Mo Mo Mo Mo Mo Mo Mo Mo Mo Mo Mo Mo Mo Mo Mo Mo Mo Mo Mo Mo Mo Mo Mo Mo Mo Mo Mo Mo Mo Mo Mo Mo Mo Mo Mo Mo Mo Mo Mo Mo Mo Mo Mo Mo Mo Mo Mo Mo Mo Mo Mo Mo Mo Mo Mo Mo Mo Mo Mo Mo Mo Mo Mo Mo Mo Mo Mo Mo Mo Mo Mo Mo Mo Mo Mo Mo Mo Mo Mo Mo Mo Mo Mo Mo Mo Mo Mo Mo Mo Mo Mo Mo Mo Mo Mo Mo Mo Mo Mo Mo Mo Mo Mo Mo Mo Mo Mo Mo B", "lowest_form_A": [[1.11, 2.81, 0.49], [3.34, 4.98, 0.5], [1.11, 0.24, 1.03], [3.34, 2.45, 1.87], [3.34, 0.03, 26.59], [1.11, 4.84, 27.13], [3.34, 2.54, 27.31], [1.11, 9.68, 0.49], [3.34, 11.85, 0.5], [1.11, 7.11, 1.03], [3.34, 9.32, 1.87], [3.34, 6.89, 26.59], [1.11, 11.71, 27.13], [3.34, 9.41, 27.31], [1.11, 4.7, 2.2], [3.34, 6.81, 2.63], [1.11, 2.09, 3.32], [3.34, 4.31, 3.73], [1.11, 6.46, 4.23], [3.34, 1.76, 4.8], [1.11, 3.94, 5.28], [3.34, 6.11, 5.76], [1.12, 1.4, 6.32], [3.34, 3.58, 6.8], [1.11, 5.75, 7.31], [3.34, 1.04, 7.84], [1.11, 3.22, 8.34], [3.34, 5.4, 8.83], [1.11, 0.69, 9.38], [3.34, 2.86, 9.87], [1.11, 5.04, 10.35], [3.33, 0.34, 10.93], [1.12, 2.48, 11.42], [3.34, 4.71, 11.83], [1.12, 6.88, 12.42], [3.34, 2.09, 12.95], [1.11, 4.37, 13.29], [3.38, 3.96, 14.66], [1.11, 1.86, 14.67], [3.34, 6.53, 14.22], [1.11, 4.42, 16.0], [3.33, 2.07, 16.28], [1.11, 0.04, 16.78], [3.34, 4.76, 17.42], [1.11, 2.51, 17.86], [3.34, 0.38, 18.34], [1.11, 5.1, 18.93], [3.34, 2.91, 19.37], [1.11, 0.76, 19.89], [3.34, 5.45, 20.42], [1.11, 3.29, 20.93], [3.34, 1.1, 21.4], [1.11, 5.83, 21.97], [3.34, 3.65, 22.45], [1.11, 1.48, 22.95], [3.34, 6.18, 23.48], [1.11, 4.03, 24.0], [3.34, 1.82, 24.43], [1.11, 6.55, 25.05], [3.34, 4.42, 25.52], [1.11, 2.18, 25.94], [1.11, 11.57, 2.2], [3.34, 13.68, 2.63], [1.11, 8.96, 3.32], [3.34, 11.18, 3.73], [1.11, 13.33, 4.22], [3.34, 8.62, 4.8], [1.11, 10.81, 5.28], [3.34, 12.98, 5.76], [1.11, 8.27, 6.31], [3.34, 10.45, 6.8], [1.11, 12.62, 7.31], [3.34, 7.91, 7.84], [1.11, 10.09, 8.34], [3.34, 12.26, 8.83], [1.11, 7.56, 9.37], [3.34, 9.72, 9.87], [1.11, 11.92, 10.35], [3.36, 7.2, 10.93], [1.12, 9.36, 11.41], [3.34, 11.58, 11.83], [1.12, 13.73, 12.52], [3.34, 8.96, 12.95], [1.12, 11.21, 13.26], [3.31, 10.83, 14.66], [1.11, 8.66, 14.67], [3.34, 13.4, 14.22], [1.11, 11.27, 16.02], [3.35, 8.93, 16.28], [1.11, 6.92, 16.82], [3.34, 11.62, 17.42], [1.11, 9.41, 17.86], [3.34, 7.25, 18.34], [1.11, 11.98, 18.93], [3.34, 9.78, 19.37], [1.11, 7.62, 19.91], [3.34, 12.32, 20.42], [1.11, 10.15, 20.93], [3.34, 7.97, 21.4], [1.11, 12.69, 21.98], [3.34, 10.52, 22.45], [1.11, 8.35, 22.96], [3.34, 13.05, 23.48], [1.11, 10.89, 24.0], [3.34, 8.69, 24.43], [1.11, 13.42, 25.06], [3.34, 11.28, 25.52], [1.11, 9.04, 25.94], [1.11, 6.32, 14.62]], "top_of_the_easiest_route_A": [[1.11, 2.81, 0.49], [3.34, 4.98, 0.5], [1.11, 0.24, 1.03], [3.34, 2.45, 1.87], [3.34, 0.03, 26.59], [1.11, 4.84, 27.13], [3.34, 2.54, 27.31], [1.11, 9.68, 0.49], [3.34, 11.85, 0.5], [1.11, 7.11, 1.03], [3.34, 9.32, 1.87], [3.34, 6.89, 26.59], [1.11, 11.71, 27.13], [3.34, 9.41, 27.31], [1.13, 4.7, 2.19], [3.36, 6.8, 2.63], [1.13, 2.07, 3.31], [3.37, 4.28, 3.72], [1.14, 6.43, 4.21], [3.38, 1.72, 4.79], [1.15, 3.9, 5.26], [3.38, 6.07, 5.74], [1.16, 1.35, 6.3], [3.39, 3.52, 6.79], [1.17, 5.69, 7.28], [3.4, 0.97, 7.83], [1.18, 3.14, 8.32], [3.41, 5.32, 8.8], [1.18, 0.61, 9.35], [3.41, 2.76, 9.86], [1.2, 4.96, 10.28], [3.42, 0.24, 10.91], [1.19, 2.36, 11.4], [3.43, 4.59, 11.77], [1.34, 6.79, 12.34], [3.39, 1.9, 13.06], [1.18, 4.23, 13.16], [3.33, 4.08, 14.57], [1.06, 1.92, 14.63], [3.29, 6.65, 15.18], [1.04, 4.5, 15.95], [3.26, 2.24, 16.35], [0.97, 0.11, 16.84], [3.26, 4.82, 17.43], [1.03, 2.63, 17.85], [3.26, 0.47, 18.39], [1.04, 5.17, 18.92], [3.28, 2.98, 19.41], [1.05, 0.81, 19.9], [3.28, 5.51, 20.43], [1.06, 3.34, 20.93], [3.29, 1.17, 21.44], [1.07, 5.88, 21.98], [3.3, 3.7, 22.46], [1.08, 1.52, 22.96], [3.31, 6.22, 23.49], [1.09, 4.06, 24.01], [3.32, 1.85, 24.44], [1.1, 6.57, 25.06], [3.33, 4.44, 25.53], [1.1, 2.19, 25.94], [1.13, 11.56, 2.19], [3.36, 13.66, 2.63], [1.13, 8.93, 3.31], [3.37, 11.15, 3.73], [1.14, 13.3, 4.21], [3.38, 8.58, 4.79], [1.15, 10.77, 5.26], [3.38, 12.94, 5.74], [1.16, 8.22, 6.29], [3.39, 10.39, 6.79], [1.17, 12.56, 7.28], [3.4, 7.84, 7.82], [1.18, 10.02, 8.32], [3.41, 12.19, 8.81], [1.19, 7.49, 9.32], [3.42, 9.65, 9.87], [1.19, 11.83, 10.3], [3.46, 7.12, 10.87], [1.19, 9.25, 11.38], [3.42, 11.49, 11.79], [1.17, 13.64, 12.49], [3.39, 8.86, 13.05], [1.13, 11.09, 13.18], [3.31, 11.01, 14.56], [1.08, 8.71, 14.63], [3.07, 13.56, 15.36], [1.03, 11.32, 15.98], [3.27, 9.09, 16.3], [1.04, 6.98, 16.79], [3.26, 11.69, 17.44], [1.04, 9.48, 17.86], [3.26, 7.33, 18.35], [1.04, 12.02, 18.93], [3.28, 9.85, 19.4], [1.05, 7.67, 19.89], [3.28, 12.38, 20.44], [1.06, 10.2, 20.94], [3.29, 8.03, 21.42], [1.07, 12.74, 21.98], [3.3, 10.57, 22.46], [1.08, 8.39, 22.96], [3.31, 13.09, 23.49], [1.09, 10.92, 24.01], [3.32, 8.72, 24.44], [1.09, 13.44, 25.06], [3.33, 11.3, 25.53], [1.1, 9.06, 25.94], [-0.04, 6.08, 13.82]]}, "notes_on_the_results": {"doubts": ["For B as an interstitial, at the boundary: its highest hop along [33-1] moves 3 atoms at once, by 7.0 Å in all, in a cell only 8.2 Å wide, so its barrier may depend on that width."]}, "run_times": ["search for forms and paths on the learned potential PET-MAD, 18 runs (108 to 129 atoms): 2 to 913 s each on 8 vCPUs (AMD EPYC, Intel Xeon).", "search for forms and paths on the learned potential PET-MAD (109 atoms): 2,695 s on 16 vCPUs (AMD EPYC).", "force constants on the learned potential PET-MAD, from which DFT's optimiser starts, 11 runs (108 to 109 atoms): 25 to 122 s each on 8 vCPUs (AMD EPYC, Intel Xeon).", "r²SCAN relaxations of forms, paths and saddles in the DFT code, 14 runs (108 to 109 atoms): 30 to 187 s each on one H100.", "r²SCAN single point, with a search for lower electronic states, in the DFT code, 15 runs (108 to 129 atoms): 31 to 42 s each on one H100.", "PBEsol stresses of the perfect crystal, for its lattice, in the DFT code (1 atoms): 5 s on 16 vCPUs (AMD EPYC).", "PBEsol single point, with a search for lower electronic states, in the DFT code, 6 runs (108 to 109 atoms): 303 to 650 s each on 8 vCPUs (AMD EPYC, AMD EPYC 9755, Intel Xeon).", "RPBE stresses of the perfect crystal, for its lattice, in the DFT code (1 atoms): 4 s on 16 vCPUs (AMD EPYC).", "RPBE single point, with a search for lower electronic states, in the DFT code, 6 runs (108 to 109 atoms): 316 to 625 s each on 8 vCPUs (AMD EPYC, AMD EPYC 9755, Intel Xeon).", "r²SCAN single point, with a search for lower electronic states, in the DFT code (108 atoms): 41 s on one H200.", "r²SCAN relaxations of forms, paths and saddles in the DFT code, 3 runs (128 to 129 atoms): 441 to 855 s each on 8 vCPUs (AMD EPYC, Intel Xeon).", "PBEsol single point, with a search for lower electronic states, in the DFT code, 3 runs (128 to 129 atoms): 21 to 34 s each on one H100.", "RPBE single point, with a search for lower electronic states, in the DFT code, 3 runs (128 to 129 atoms): 15 to 16 s each on one H100.", "r²SCAN single point, with a search for lower electronic states, in the DFT code (128 atoms): 265 s on 16 vCPUs (AMD EPYC).", "PBEsol single point, with a search for lower electronic states, in the DFT code (128 atoms): 143 s on 16 vCPUs (AMD EPYC).", "RPBE single point, with a search for lower electronic states, in the DFT code (128 atoms): 108 s on 16 vCPUs (AMD EPYC)."]}